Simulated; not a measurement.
{"material": "Pnma MoO₃(100) on Pnma InSbS₃(001)", "family": "junctions of semiconductors and insulators", "design": {"substrate": "InSbS3", "film": "MoO3", "fit": 1}, "method": "One abrupt interface between two stoichiometric slabs in vacuum, at 0 K, with the film strained to the substrate. Indices are on the axes of each space group's standard setting. Each crystal was relaxed beforehand in r²SCAN+rVV10 in VASP. The learned potential PET-MAD ranked its faces and endings, and with D3 chose the arrangement, and but for magnetic metals and some other magnets set the film's thinning and inner displacements and each slab's far face, which DFT holds as they are. r²SCAN+rVV10 in our DFT code (PAW, 480 eV, dipole correction) relaxed up to 6 Å on each side of the interface, and the same atoms of each slab alone, for up to three pairs of endings. The values are those of the pair with the highest work of separation less the cost of its two cuts, which is the potential's less what the bare slabs gain in DFT. Band edges are those of the unstrained bulk crystals in HSE06, plus any spin–orbit shift from r²SCAN in VASP, lined up by the atoms' potentials in each slab's middle, and followed to the interface along any field there.", "check_against_measurements": {"summary": "The valence offsets were compared with published measurements on 103 pairs, whatever face was measured, and the conduction offsets on 40, many of them derived from measured gaps. They were 0.91 and 0.93 eV off (root mean square). Half of the valence offsets were within 0.38 eV, but 19 missed by over 1 eV, and the worst by 3.9 eV. Sorted afterwards, those with a face that is said to be made neutral by a partly filled plane, or with a warning of a field, did no better than predicting no change, and those with a gap of over 6 eV were about 1.2 eV off. The work and the dipole are unchecked. About a fifth of the library was added after this comparison: most of its magnets, ordered alloys and semimetals, every crystal of over 24 atoms, and those with Pr, Nd or a noble gas.", "properties": {"valence offset": {"bar": "missed, with a mean error in a change of 0.92 eV, against a bar of 0.35 and 1.76 for predicting no change", "least_change_taken_as_resolved": "0.95 eV"}, "conduction offset": {"bar": "missed, with a mean error in a change of 0.70 eV, against a bar of 0.35 and 1.42 for predicting no change", "least_change_taken_as_resolved": "0.95 eV"}}}, "warnings": ["Nothing tests how far the two crystals would react in time, or whether this interface could be grown. Other faces, endings or oxygen contents can give very different values."], "caution": "Some of these results are doubtful; see the notes after them.", "substrate": {"formula": "InSbS3", "space_group": "Pnma", "lattice_lengths_A": [9.315, 3.827, 13.332], "face": "(001)", "cells_in_the_ending": 1, "outer_planes_before_relaxing": "S, Sb at 0.8 Å, S at 1.2 Å, In at 2.2 Å", "on_the_relaxed_bare_face": "each element's outermost atom lies at a depth of 0.0 Å for S, 0.9 Å for Sb and 2.0 Å for In", "hse06_gap_eV": 2.15, "r2scan_rvv10_gap_without_spin_orbit_coupling_eV": 1.7, "spin_orbit_coupling_included": true, "bare_ionisation_energy_eV": 6.54, "bare_electron_affinity_eV": 4.39}, "film": {"formula": "MoO3", "space_group": "Pnma", "lattice_lengths_A": [13.616, 3.687, 3.901], "face": "(100)", "cells_in_the_ending": 1, "outer_planes_before_relaxing": "O, MoO at 1.8 Å, O at 2.2 Å", "on_the_relaxed_bare_face": "each element's outermost atom lies at a depth of 0.0 Å for O and 1.7 Å for Mo", "note": "The lattice lengths are the unstrained crystal's, and the bare levels the strained film's.", "hse06_gap_eV": 3.2, "r2scan_rvv10_gap_without_spin_orbit_coupling_eV": 2.25, "spin_orbit_coupling_included": true, "bare_ionisation_energy_eV": 9.49, "bare_electron_affinity_eV": 6.29}, "fit": "5 cells of MoO₃(100) on 2 of InSbS₃(001), with [001] along [010], in 71.3 Å² and 180 atoms; the film is strained by +1.1% and −1.9% in the plane and +0.3% along its normal", "values": {"valence_offset_eV": -2.31, "conduction_offset_eV": -1.26, "work_of_separation_J_per_m2": 0.19, "shortest_distance_across_A": 3.06, "interface_dipole_eV": 0.64, "alignment": "staggered (type II), with the lower conduction edge in MoO₃ and the higher valence edge in InSbS₃"}, "standard_errors": {}, "definitions": {"valence_offset_eV": "The film's valence edge less the substrate's.", "conduction_offset_eV": "The film's conduction edge less the substrate's.", "work_of_separation_J_per_m2": "The energy to part the interface into two relaxed slabs, with the film still strained.", "shortest_distance_across_A": "The shortest distance between an atom of the substrate and one of the film.", "interface_dipole_eV": "How far joining raises the film's levels against the substrate's, from where a common vacuum level puts them."}, "search": ["the learned potential PET-MAD, with D3's dispersion, relaxed 32 placings, and has a work of separation of 0.29 J/m² for this one", "InSbS₃ ends, before relaxing and in one cell of its face, in S, Sb at 0.8 Å, S at 1.2 Å, In at 2.2 Å", "MoO₃ ends, before relaxing and in one cell of its face, in O, MoO at 1.8 Å, O at 2.2 Å"], "other_endings": [], "bonding": "shortest distance across 3.06 Å (O–S, the film's atom first); contacts within 1.17 times their covalent radii and 0.7 Å of both atoms' shortest: none", "structure": {"cell_A": [[3.827, 0.0, 0.0], [0.0, 18.63, 0.0], [0.0, 0.0, 56.0]], "symbols": "S Sb S In S S In S Sb S S Sb S In S S In S Sb S S Sb S In S S In S Sb S S Sb S In S S In S Sb S S Sb S In S S In S Sb S S Sb S In S S In S Sb S O Mo O O O O Mo O O Mo O O O O Mo O O Mo O O O O Mo O O Mo O O O O Mo O O Mo O O O O Mo O O Mo O O O O Mo O O Mo O O O O Mo O O Mo O O O O Mo O O Mo O O O O Mo O O Mo O O O O Mo O O Mo O O O O Mo O O Mo O O O O Mo O O Mo O O O O Mo O O Mo O O O O Mo O O Mo O O O O Mo O", "substrate_atoms": 60, "positions_from_the_learned_potential_A": [[2.87, 7.65, 7.59], [0.96, 9.11, 8.52], [0.96, 4.52, 8.72], [2.87, 5.96, 9.61], [2.87, 1.45, 10.16], [0.96, 7.77, 10.58], [0.96, 3.29, 10.94], [2.88, 4.71, 11.88], [2.87, 0.22, 12.35], [0.96, 1.77, 13.09], [0.96, 6.43, 14.24], [2.87, 4.9, 15.03], [2.87, 0.03, 15.44], [0.96, 7.91, 16.4], [0.96, 3.18, 16.77], [2.87, 6.14, 17.22], [2.87, 1.4, 17.6], [0.96, 9.28, 18.55], [0.96, 4.42, 18.97], [2.87, 2.89, 19.75], [2.87, 7.54, 20.91], [0.96, 9.07, 21.72], [0.96, 4.59, 22.1], [2.88, 6.0, 23.06], [2.87, 1.48, 23.42], [0.96, 7.82, 23.87], [0.96, 3.29, 24.38], [2.88, 4.73, 25.26], [2.87, 0.13, 25.51], [0.96, 1.59, 26.39], [2.87, 16.96, 7.59], [0.96, 18.43, 8.52], [0.96, 13.84, 8.72], [2.87, 15.28, 9.61], [2.87, 10.77, 10.16], [0.96, 17.09, 10.58], [0.96, 12.61, 10.94], [2.88, 14.03, 11.88], [2.87, 9.54, 12.35], [0.96, 11.09, 13.09], [0.96, 15.74, 14.24], [2.87, 14.21, 15.03], [2.87, 9.35, 15.44], [0.96, 17.23, 16.4], [0.96, 12.49, 16.77], [2.87, 15.45, 17.22], [2.87, 10.71, 17.6], [0.96, 18.6, 18.55], [0.96, 13.73, 18.97], [2.87, 12.2, 19.75], [2.87, 16.86, 20.91], [0.96, 18.41, 21.7], [0.96, 13.91, 22.03], [2.88, 15.33, 22.99], [2.87, 10.8, 23.41], [0.96, 17.12, 23.82], [0.97, 12.67, 24.3], [2.88, 14.11, 25.18], [2.88, 9.59, 25.56], [0.97, 11.1, 26.34], [3.12, 1.04, 48.41], [3.24, 1.04, 46.75], [1.16, 1.05, 46.5], [3.0, 2.91, 46.22], [3.01, 1.05, 44.35], [1.04, 2.91, 44.1], [2.77, 2.91, 43.84], [2.89, 2.91, 42.17], [0.98, 1.05, 41.57], [0.86, 1.04, 39.91], [2.95, 1.0, 39.66], [1.1, 2.89, 39.39], [1.1, 1.03, 37.53], [3.08, 2.93, 37.27], [1.34, 2.87, 37.02], [1.22, 2.86, 35.35], [3.13, 1.0, 34.75], [3.23, 0.99, 33.09], [1.15, 0.99, 32.79], [3.0, 2.85, 32.55], [3.01, 0.99, 30.56], [1.02, 2.86, 30.33], [2.77, 2.87, 30.06], [2.89, 2.9, 28.4], [3.12, 4.77, 48.41], [3.24, 4.76, 46.75], [1.16, 4.77, 46.5], [3.0, 6.63, 46.22], [3.01, 4.77, 44.35], [1.04, 6.64, 44.1], [2.77, 6.64, 43.84], [2.89, 6.64, 42.17], [0.98, 4.78, 41.57], [0.86, 4.77, 39.91], [2.95, 4.73, 39.66], [1.1, 6.62, 39.39], [1.1, 4.76, 37.53], [3.08, 6.66, 37.27], [1.34, 6.59, 37.02], [1.22, 6.58, 35.35], [3.13, 4.72, 34.75], [3.24, 4.71, 33.09], [1.15, 4.71, 32.79], [3.0, 6.57, 32.59], [3.0, 4.73, 30.56], [1.03, 6.59, 30.34], [2.77, 6.59, 30.08], [2.89, 6.7, 28.41], [3.12, 8.49, 48.41], [3.24, 8.49, 46.75], [1.16, 8.5, 46.5], [3.0, 10.36, 46.22], [3.01, 8.5, 44.35], [1.04, 10.36, 44.1], [2.77, 10.36, 43.84], [2.89, 10.36, 42.17], [0.98, 8.5, 41.57], [0.86, 8.5, 39.91], [2.95, 8.45, 39.66], [1.1, 10.34, 39.39], [1.1, 8.49, 37.53], [3.08, 10.38, 37.27], [1.34, 10.32, 37.02], [1.22, 10.31, 35.35], [3.13, 8.45, 34.75], [3.24, 8.44, 33.08], [1.15, 8.45, 32.81], [3.0, 10.32, 32.52], [3.01, 8.43, 30.71], [1.02, 10.3, 30.4], [2.76, 10.28, 30.18], [2.9, 10.11, 28.5], [3.12, 12.22, 48.41], [3.24, 12.22, 46.75], [1.16, 12.23, 46.5], [3.0, 14.09, 46.22], [3.01, 12.23, 44.35], [1.04, 14.09, 44.1], [2.77, 14.09, 43.84], [2.89, 14.09, 42.17], [0.98, 12.23, 41.57], [0.86, 12.22, 39.91], [2.95, 12.18, 39.66], [1.1, 14.07, 39.39], [1.1, 12.21, 37.53], [3.08, 14.11, 37.27], [1.34, 14.05, 37.02], [1.22, 14.03, 35.35], [3.13, 12.17, 34.75], [3.24, 12.18, 33.09], [1.15, 12.18, 32.79], [3.0, 14.04, 32.54], [3.0, 12.16, 30.54], [1.03, 14.04, 30.34], [2.77, 14.03, 30.06], [2.89, 14.02, 28.4], [3.12, 15.94, 48.41], [3.24, 15.94, 46.75], [1.16, 15.95, 46.5], [3.0, 17.81, 46.22], [3.01, 15.95, 44.35], [1.04, 17.81, 44.1], [2.77, 17.82, 43.84], [2.89, 17.82, 42.17], [0.98, 15.95, 41.57], [0.86, 15.95, 39.91], [2.95, 15.91, 39.66], [1.1, 17.79, 39.39], [1.1, 15.94, 37.53], [3.08, 17.84, 37.27], [1.34, 17.77, 37.02], [1.22, 17.76, 35.35], [3.13, 15.9, 34.75], [3.23, 15.9, 33.08], [1.14, 15.9, 32.79], [2.99, 17.76, 32.54], [3.0, 15.91, 30.56], [1.03, 17.77, 30.31], [2.76, 17.76, 30.06], [2.89, 17.79, 28.38]], "relaxed_positions_A": [[2.87, 7.65, 7.59], [0.96, 9.11, 8.52], [0.96, 4.52, 8.72], [2.87, 5.96, 9.61], [2.87, 1.45, 10.16], [0.96, 7.77, 10.58], [0.96, 3.29, 10.94], [2.88, 4.71, 11.88], [2.87, 0.22, 12.35], [0.96, 1.77, 13.09], [0.96, 6.43, 14.24], [2.87, 4.9, 15.03], [2.87, 0.03, 15.44], [0.96, 7.91, 16.4], [0.96, 3.18, 16.77], [2.87, 6.14, 17.22], [2.87, 1.4, 17.6], [0.96, 9.28, 18.55], [0.96, 4.42, 18.97], [2.87, 2.89, 19.75], [2.87, 7.54, 20.91], [0.96, 9.07, 21.68], [0.96, 4.61, 22.17], [2.87, 6.03, 23.11], [2.87, 1.55, 23.47], [0.96, 7.87, 23.88], [0.96, 3.34, 24.45], [2.87, 4.77, 25.34], [2.88, 0.16, 25.5], [0.96, 1.58, 26.46], [2.87, 16.96, 7.59], [0.96, 18.43, 8.52], [0.96, 13.84, 8.72], [2.87, 15.28, 9.61], [2.87, 10.77, 10.16], [0.96, 17.09, 10.58], [0.96, 12.61, 10.94], [2.88, 14.03, 11.88], [2.87, 9.54, 12.35], [0.96, 11.09, 13.09], [0.96, 15.74, 14.24], [2.87, 14.21, 15.03], [2.87, 9.35, 15.44], [0.96, 17.23, 16.4], [0.96, 12.49, 16.77], [2.87, 15.45, 17.22], [2.87, 10.71, 17.6], [0.96, 18.6, 18.55], [0.96, 13.73, 18.97], [2.87, 12.2, 19.75], [2.87, 16.86, 20.91], [0.96, 18.41, 21.66], [0.96, 13.93, 22.08], [2.87, 15.35, 23.03], [2.88, 10.89, 23.42], [0.96, 17.17, 23.83], [0.96, 12.71, 24.36], [2.87, 14.16, 25.25], [2.88, 9.63, 25.53], [0.97, 11.12, 26.4], [3.1, 1.02, 48.41], [3.23, 1.02, 46.75], [1.14, 1.03, 46.5], [2.98, 2.89, 46.23], [3.0, 1.03, 44.36], [1.02, 2.89, 44.11], [2.76, 2.89, 43.85], [2.88, 2.89, 42.18], [0.97, 1.03, 41.58], [0.84, 1.03, 39.91], [2.93, 0.98, 39.66], [1.09, 2.87, 39.4], [1.08, 1.02, 37.54], [3.06, 2.91, 37.28], [1.33, 2.85, 37.02], [1.2, 2.84, 35.35], [3.12, 0.98, 34.75], [3.25, 0.97, 33.09], [1.16, 0.97, 32.83], [3.0, 2.83, 32.57], [3.0, 0.97, 30.69], [1.02, 2.83, 30.44], [2.76, 2.85, 30.19], [2.88, 2.91, 28.53], [3.1, 4.75, 48.41], [3.23, 4.75, 46.75], [1.14, 4.76, 46.5], [2.98, 6.62, 46.23], [3.0, 4.76, 44.36], [1.02, 6.62, 44.11], [2.76, 6.62, 43.85], [2.88, 6.62, 42.18], [0.97, 4.76, 41.58], [0.84, 4.75, 39.91], [2.93, 4.71, 39.66], [1.09, 6.6, 39.4], [1.08, 4.74, 37.54], [3.06, 6.64, 37.28], [1.33, 6.58, 37.02], [1.2, 6.56, 35.35], [3.12, 4.7, 34.75], [3.25, 4.7, 33.09], [1.16, 4.69, 32.84], [3.0, 6.56, 32.59], [3.0, 4.71, 30.72], [1.02, 6.57, 30.45], [2.76, 6.57, 30.21], [2.89, 6.63, 28.54], [3.1, 8.47, 48.41], [3.23, 8.47, 46.75], [1.14, 8.48, 46.5], [2.98, 10.34, 46.23], [3.0, 8.48, 44.36], [1.02, 10.34, 44.11], [2.76, 10.35, 43.85], [2.88, 10.35, 42.18], [0.97, 8.48, 41.58], [0.84, 8.48, 39.91], [2.93, 8.44, 39.66], [1.09, 10.32, 39.4], [1.08, 8.47, 37.54], [3.06, 10.37, 37.28], [1.33, 10.3, 37.02], [1.2, 10.29, 35.35], [3.12, 8.43, 34.75], [3.26, 8.42, 33.09], [1.16, 8.43, 32.85], [3.0, 10.3, 32.58], [3.0, 8.42, 30.78], [1.01, 10.29, 30.46], [2.75, 10.27, 30.24], [2.89, 10.12, 28.58], [3.1, 12.2, 48.41], [3.23, 12.2, 46.75], [1.14, 12.21, 46.5], [2.98, 14.07, 46.23], [3.0, 12.21, 44.36], [1.02, 14.07, 44.11], [2.76, 14.07, 43.85], [2.88, 14.07, 42.18], [0.97, 12.21, 41.58], [0.84, 12.2, 39.91], [2.93, 12.16, 39.66], [1.09, 14.05, 39.4], [1.08, 12.19, 37.54], [3.06, 14.09, 37.28], [1.33, 14.03, 37.02], [1.2, 14.02, 35.35], [3.12, 12.16, 34.75], [3.25, 12.16, 33.09], [1.16, 12.16, 32.84], [3.0, 14.02, 32.57], [3.0, 12.15, 30.69], [1.02, 14.02, 30.43], [2.77, 14.01, 30.18], [2.89, 14.01, 28.52], [3.1, 15.93, 48.41], [3.23, 15.92, 46.75], [1.14, 15.93, 46.5], [2.98, 17.79, 46.23], [3.0, 15.93, 44.36], [1.02, 17.8, 44.11], [2.76, 17.8, 43.85], [2.88, 17.8, 42.18], [0.97, 15.94, 41.58], [0.84, 15.93, 39.91], [2.93, 15.89, 39.66], [1.09, 17.78, 39.4], [1.08, 15.92, 37.54], [3.06, 17.82, 37.28], [1.33, 17.75, 37.02], [1.2, 17.74, 35.35], [3.12, 15.88, 34.75], [3.24, 15.88, 33.09], [1.16, 15.88, 32.83], [3.0, 17.74, 32.56], [3.0, 15.88, 30.7], [1.02, 17.74, 30.42], [2.76, 17.74, 30.18], [2.89, 17.75, 28.51]], "largest_force_eV_per_A": 0.044}, "notes_on_the_results": {"warnings": ["The joined cell has next to no gap in r²SCAN, so the offsets depend on how the states there are filled."]}, "run_times": ["structure search with the learned potential PET-MAD and D3 (180 atoms): 492 s on 16 vCPUs (AMD EPYC).", "r²SCAN+rVV10 potentials and edges of a bulk crystal in our DFT code, 2 runs (16 to 20 atoms): 6 to 7 s each on 16 vCPUs (AMD EPYC, Intel Xeon).", "HSE06 band edges of a bulk crystal in our DFT code, 2 runs (16 to 20 atoms): 13 to 15 s each on 16 vCPUs (AMD EPYC, Intel Xeon).", "r²SCAN+rVV10 relaxation of a slab in our DFT code, 3 runs (60 to 180 atoms): 79 to 2,278 s each on 16 vCPUs (Intel Xeon).", "r²SCAN+rVV10 single point of a slab in our DFT code, 3 runs (60 to 180 atoms): 29 to 256 s each on 16 vCPUs (AMD EPYC, Intel Xeon)."]}